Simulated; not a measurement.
{"title": "Ordered monolayers of R–SH (R = ethyl) on bare Cu(100)", "method": "Plane-wave PAW DFT in VASP 6.6.1, at 0 K with no vibrations. rev-vdW-DF2 relaxed the structures, and r²SCAN+rVV10, optB88-vdW and BEEF-vdW are single points on those. The three vdW-DFs use VASP's recommended PAW datasets at 500 eV, and r²SCAN+rVV10 harder ones at 600 eV. The single points have real-space projectors, a dipole correction and on a metal a finer mesh of k-points than the relaxations. Smearing is Gaussian, of 0.15 eV on a metal and otherwise 0.03, and energies are extrapolated to none. At each density, rigid molecules with extended chains were packed from random starts, the learned potential PET-MAD-S with D3 relaxed and varied the best of those, and DFT relaxed the lowest few. The free molecule is the lowest of up to four conformers, with its chain extended.", "known_errors": "This kind of calculation missed our marks against measured monolayers, each of which was compared at its measured density, or else at the one with the lowest energy per molecule. For 33 layers the change of work function was off by 0.5 to 0.6 eV (69 to 87%, by the functional), mostly too negative, which is about as poor as guessing one value. Only 8 of those were measured from a clean face, and there rev-vdW-DF2 was off by 0.4 eV (56%). The tilts of 22 were off by 23° (109%), mostly too large. The thicknesses of 13 were off by 18%, and the densities of 18 by 19%, both mostly too small. The energies are unchecked. A second, harder search of 55 random layers found a packing over 0.1 eV lower for 3 of them, by up to 0.3 eV (16%). It moved their changes of work function, which depend strongly on the packing, by about 0.14 eV (12%) on average, and by up to 1.6 eV. Finer k-points moved 16 layers' energies by at most 0.02 eV (0.3% on average). The layer is a perfect crystal with at most three molecules in its cell, on a flat face. So small a cell can space the heads unevenly, which overstates a layer's crowding. A real layer has disordered chains, domains and pinholes, and may rebuild the face, as thiolates do on Cu, Ag and Au by binding adatoms. The search started from the stated form of the head, with acidic protons free to move, so another form may be lower. No barrier to forming the layer, or to its falling apart, was calculated. The energies leave out the entropy that a gas loses on binding, and any solvent, so they don't by themselves say which density forms. ", "face": {"name": "bare Cu(100)", "made": "The slab was cut from the bulk crystal, with 4 atomic layers. The lowest 2 are held at the bulk's places. It keeps the lattice constants of r²SCAN+rVV10, and was relaxed again in each layer's own cell."}, "molecule": {"formula": "C₂H₆S", "smiles": "SCC", "R": "ethyl"}, "equation": "R–SH → RS* + ½ H₂", "notation": "* marks what is on the face, and a negative energy is downhill from the clean face and the gas. A tilt is from the face's normal, and the thickness runs from the clean face's highest atom to each molecule's highest, both other than H, and is averaged over the cell's molecules. The change of work function is that of the vacuum level over the face, against that under the slab.", "layers": [{"molecules_per_nm²": 5.26, "area_per_molecule_Å²": 19.0, "molecules_in_the_cell": 2, "k_points": "8×6", "energy_of_the_equation_per_molecule_eV": {"rev-vdW-DF2": -1.5, "r²SCAN+rVV10": -1.81, "optB88-vdW": -1.51, "BEEF-vdW": -1.02}, "energy_per_area_in_rev-vdW-DF2_eV_per_nm²": -7.9, "change_of_work_function_eV": {"rev-vdW-DF2": -1.95, "r²SCAN+rVV10": -2.04, "optB88-vdW": -1.87, "BEEF-vdW": -1.76}, "work_function_of_the_clean_slab_eV": {"rev-vdW-DF2": 4.81, "r²SCAN+rVV10": 4.66, "optB88-vdW": 4.83, "BEEF-vdW": 4.74}, "thickness_Å": 3.5, "each_molecule's_bonds_to_the_face_Å": ["S–Cu 2.28, S–Cu 2.32, S–Cu 2.35, S–Cu 2.41", "S–Cu 2.28, S–Cu 2.33, S–Cu 2.34, S–Cu 2.38"], "packings_relaxed_with_the_potential": 72, "DFT's_other_packings_above_it_eV_per_molecule": [0.0, 0.04]}, {"molecules_per_nm²": 4.51, "area_per_molecule_Å²": 22.2, "molecules_in_the_cell": 2, "k_points": "5×7", "energy_of_the_equation_per_molecule_eV": {"rev-vdW-DF2": -1.53, "r²SCAN+rVV10": -1.79, "optB88-vdW": -1.57, "BEEF-vdW": -1.12}, "energy_per_area_in_rev-vdW-DF2_eV_per_nm²": -6.9, "change_of_work_function_eV": {"rev-vdW-DF2": -1.32, "r²SCAN+rVV10": -1.36, "optB88-vdW": -1.29, "BEEF-vdW": -1.14}, "work_function_of_the_clean_slab_eV": {"rev-vdW-DF2": 4.81, "r²SCAN+rVV10": 4.65, "optB88-vdW": 4.83, "BEEF-vdW": 4.73}, "thickness_Å": 3.7, "each_molecule's_bonds_to_the_face_Å": ["S–Cu 2.27, S–Cu 2.30", "S–Cu 2.29, S–Cu 2.30, S–Cu 2.35, S–Cu 2.36"], "packings_relaxed_with_the_potential": 56, "DFT's_other_packings_above_it_eV_per_molecule": [0.01, 0.03]}, {"molecules_per_nm²": 3.94, "area_per_molecule_Å²": 25.4, "molecules_in_the_cell": 1, "k_points": "8×9", "energy_of_the_equation_per_molecule_eV": {"rev-vdW-DF2": -1.55, "r²SCAN+rVV10": -1.86, "optB88-vdW": -1.56, "BEEF-vdW": -1.12}, "energy_per_area_in_rev-vdW-DF2_eV_per_nm²": -6.1, "change_of_work_function_eV": {"rev-vdW-DF2": -1.8, "r²SCAN+rVV10": -1.89, "optB88-vdW": -1.77, "BEEF-vdW": -1.61}, "work_function_of_the_clean_slab_eV": {"rev-vdW-DF2": 4.81, "r²SCAN+rVV10": 4.66, "optB88-vdW": 4.82, "BEEF-vdW": 4.73}, "thickness_Å": 3.4, "each_molecule's_bonds_to_the_face_Å": ["S–Cu 2.31, S–Cu 2.31, S–Cu 2.36, S–Cu 2.37"], "packings_relaxed_with_the_potential": 54, "DFT's_other_packings_above_it_eV_per_molecule": [0.01, 0.04]}], "between_the_densities": {"molecules_per_nm²_with_the_lowest_energy_per_molecule": {"rev-vdW-DF2": 3.94, "r²SCAN+rVV10": 3.94, "optB88-vdW": 4.51, "BEEF-vdW": 4.51}, "one_density_is_within_0.05_eV_of_the_lowest_in_every_method": true, "energy_of_each_added_molecule_eV": {"from 3.94 to 4.51 per nm²": {"rev-vdW-DF2": -1.4, "r²SCAN+rVV10": -1.3, "optB88-vdW": -1.6, "BEEF-vdW": -1.2}, "from 4.51 to 5.26 per nm²": {"rev-vdW-DF2": -1.3, "r²SCAN+rVV10": -1.9, "optB88-vdW": -1.2, "BEEF-vdW": -0.4}}, "note": "An added molecule's energy is a small difference between two layers, which magnifies their errors several times."}, "structure_of_one_layer": {"molecules_per_nm²": 4.51, "cell_Å": [[-7.552, 2.518, 0.0], [-2.518, -5.035, 0.0], [0.0, 0.0, 30.0]], "atoms_Å": ["Cu -6.29 -1.26 1.00 held", "Cu -5.04 0.00 2.78 held", "Cu -3.78 1.29 4.64", "Cu -5.04 -2.46 6.45", "Cu -6.29 1.26 1.00 held", "Cu -7.55 -2.52 2.78 held", "Cu -6.30 -1.27 4.63", "Cu -5.03 0.01 6.37", "Cu -3.78 -1.26 1.00 held", "Cu -2.52 0.00 2.78 held", "Cu -3.77 -3.78 4.59", "Cu -2.48 -2.48 6.48", "Cu -3.78 1.26 1.00 held", "Cu -5.04 -2.52 2.78 held", "Cu -3.76 -1.26 4.64", "Cu -2.58 -0.00 6.45", "Cu -1.26 -1.26 1.00 held", "Cu 0.00 0.00 2.78 held", "Cu -8.81 -1.26 4.65", "Cu -7.50 -0.01 6.53", "Cu -3.78 -3.78 1.00 held", "Cu -2.52 -2.52 2.78 held", "Cu -1.25 -1.28 4.66", "Cu 0.01 -0.06 6.47", "Cu -8.81 -1.26 1.00 held", "Cu -7.55 0.00 2.78 held", "Cu -6.31 1.27 4.66", "Cu -7.54 -2.58 6.56", "S -7.83 -1.24 8.40", "C -6.31 -1.14 9.45", "C -6.23 0.19 10.19", "H -6.36 -1.99 10.15", "H -5.42 -1.28 8.80", "H -6.14 1.03 9.48", "H -5.35 0.20 10.86", "H -7.13 0.35 10.81", "S -3.78 -3.83 7.90", "C -3.84 -4.17 9.73", "C -4.67 -5.41 10.02", "H -2.78 -4.28 10.03", "H -4.25 -3.26 10.19", "H -5.70 -5.29 9.64", "H -4.71 -5.59 11.10", "H -4.24 -6.30 9.53"]}, "run_times": ["rev-vdW-DF2 relaxation of a molecule in VASP, with the learned potential PET-MAD-S choosing the steps, 3 runs (2 to 9 atoms): 160 to 535 s each on 8 vCPUs (AMD EPYC, Intel Xeon).", "single points of a molecule in VASP, in rev-vdW-DF2, optB88-vdW, BEEF-vdW, 2 runs (2 to 9 atoms): 206 to 409 s each on 8 vCPUs (AMD EPYC).", "single points of a molecule in VASP, in r²SCAN+rVV10, 2 runs (2 to 9 atoms): 183 to 461 s each on 8 vCPUs (AMD EPYC).", "search over packings with the learned potential PET-MAD-S and D3, 2 runs (40 to 44 atoms): 276 to 317 s each on 32 vCPUs (AMD EPYC).", "rev-vdW-DF2 relaxation in VASP, with the learned potential PET-MAD-S choosing the steps, 17 runs (16 to 44 atoms): 535 to 2,030 s each on 16 vCPUs (AMD EPYC, Intel Xeon).", "single points in VASP, in rev-vdW-DF2, optB88-vdW, BEEF-vdW, 10 runs (16 to 44 atoms): 1,008 to 3,077 s each on 16 vCPUs (AMD EPYC, Intel Xeon).", "single points in VASP, in r²SCAN+rVV10, 6 runs (16 to 44 atoms): 610 to 2,338 s each on 32 vCPUs (AMD EPYC, Intel Xeon).", "single points in VASP, in rev-vdW-DF2, with spin, 3 runs (24 to 44 atoms): 513 to 1,159 s each on 16 vCPUs (AMD EPYC, Intel Xeon).", "search over packings with the learned potential PET-MAD-S and D3 (24 atoms): 151 s on 16 vCPUs (AMD EPYC)."]}